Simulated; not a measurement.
{"material": "P4₂/mmc PtS(101) on P4₁2₁2 SiO₂(001)", "family": "junctions of semiconductors and insulators", "design": {"substrate": "SiO2 P4_12_12", "film": "PtS", "fit": 1}, "method": "One abrupt interface between two stoichiometric slabs in vacuum, at 0 K, with the film strained to the substrate. Indices are on the axes of each space group's standard setting. Each crystal was relaxed beforehand in r²SCAN+rVV10 in VASP. The learned potential PET-MAD ranked its faces and endings, and with D3 chose the arrangement, and but for magnetic metals and some other magnets set the film's thinning and inner displacements and each slab's far face, which DFT holds as they are. r²SCAN+rVV10 in our DFT code (PAW, 480 eV, dipole correction) relaxed up to 6 Å on each side of the interface, and the same atoms of each slab alone, for up to three pairs of endings. The values are those of the pair with the highest work of separation less the cost of its two cuts, which is the potential's less what the bare slabs gain in DFT. That pair's bare substrate is then looked up in a table, made once beforehand, of the slabs that this library's calculations relaxed for the same cut of that face. The lowest in the same cell and on the same k-mesh is taken, unless one on another mesh, or in a smaller cell that tiles this one, is clearly lower. Any with more paired anions is passed over. The table's slab is run as it stands, in this cell and on this k-mesh, and here it's 0.98 J/m² lower than the search's own. So the work of separation, the substrate's bare levels and the dipole are that slab's. The bare film is the search's own, and may not be its lowest. The field that carries the joined cell's band edges to the interface is still fitted with the search's own slab. Band edges are those of the unstrained bulk crystals in HSE06, plus any spin–orbit shift, lined up by the atoms' potentials in each slab's middle, and followed to the interface along any field there. The spin–orbit shifts of PtS are from r²SCAN in VASP.", "check_against_measurements": {"summary": "The valence offsets were compared with published measurements on 103 pairs, whatever face was measured, and the conduction offsets on 40, many of them derived from measured gaps. They were 0.91 and 0.93 eV off (root mean square). Half of the valence offsets were within 0.38 eV, but 19 missed by over 1 eV, and the worst by 3.9 eV. Sorted afterwards, those with a face that is said to be made neutral by a partly filled plane, or with a warning of a field, did no better than predicting no change, and those with a gap of over 6 eV were about 1.2 eV off. The work and the dipole are unchecked. About a fifth of the library was added after this comparison: most of its magnets, ordered alloys and semimetals, every crystal of over 24 atoms, and those with Pr, Nd or a noble gas.", "properties": {"valence offset": {"bar": "missed, with a mean error in a change of 0.92 eV, against a bar of 0.35 and 1.76 for predicting no change", "least_change_taken_as_resolved": "0.95 eV"}, "conduction offset": {"bar": "missed, with a mean error in a change of 0.70 eV, against a bar of 0.35 and 1.42 for predicting no change", "least_change_taken_as_resolved": "0.95 eV"}}}, "warnings": ["Nothing tests how far the two crystals would react in time, or whether this interface could be grown. Other faces, endings or oxygen contents can give very different values."], "caution": "Some of these results are doubtful; see the notes after them.", "substrate": {"formula": "SiO2", "space_group": "P4_12_12", "lattice_lengths_A": [4.954, 4.954, 6.855], "face": "(001)", "cells_in_the_ending": 1, "outer_planes_before_relaxing": "O, Si at 1.3 Å, O at 1.7 Å, O at 2.5 Å", "on_the_relaxed_bare_face": "each element's outermost atom lies at a depth of 0.0 Å for O and 1.2 Å for Si", "hse06_gap_eV": 7.56, "r2scan_rvv10_gap_without_spin_orbit_coupling_eV": 6.27, "spin_orbit_coupling_included": false, "bare_ionisation_energy_eV": 9.43, "bare_electron_affinity_eV": 1.87}, "film": {"formula": "PtS", "space_group": "P4_2/mmc", "lattice_lengths_A": [3.476, 3.476, 6.121], "face": "(101)", "cells_in_the_ending": 1, "outer_planes_before_relaxing": "S, Pt₂ at 0.8 Å, S at 1.5 Å", "on_the_relaxed_bare_face": "each element's outermost atom lies at a depth of 0.0 Å for S and 0.8 Å for Pt", "note": "The lattice lengths are the unstrained crystal's, and the bare levels the strained film's.", "hse06_gap_eV": 1.54, "r2scan_rvv10_gap_without_spin_orbit_coupling_eV": 0.8, "spin_orbit_coupling_included": true, "bare_ionisation_energy_eV": 6.05, "bare_electron_affinity_eV": 4.51}, "fit": "2 cells of PtS(101) on 2 of SiO₂(001), with [10-1] along [110], in 49.1 Å² and 130 atoms; the film is strained by +0.8% and −0.5% in the plane and +0.1% along its normal", "values": {"valence_offset_eV": 3.51, "conduction_offset_eV": -2.5, "work_of_separation_J_per_m2": 0.65, "shortest_distance_across_A": 2.19, "interface_dipole_eV": 0.14, "alignment": "straddling (type I), with the lower conduction edge in PtS and the higher valence edge in PtS"}, "standard_errors": {}, "definitions": {"valence_offset_eV": "The film's valence edge less the substrate's.", "conduction_offset_eV": "The film's conduction edge less the substrate's.", "work_of_separation_J_per_m2": "The energy to part the interface into two relaxed slabs, with the film still strained.", "shortest_distance_across_A": "The shortest distance between an atom of the substrate and one of the film.", "interface_dipole_eV": "How far joining raises the film's levels against the substrate's, from where a common vacuum level puts them."}, "search": ["the learned potential PET-MAD, with D3's dispersion, relaxed 64 placings of 2 pairs of endings, and has a work of separation of 1.68 J/m² for this one, against its own bare slabs", "SiO₂ ends, before relaxing and in one cell of its face, in O, Si at 1.3 Å, O at 1.7 Å, O at 2.5 Å", "PtS ends, before relaxing and in one cell of its face, in S, Pt₂ at 0.8 Å, S at 1.5 Å"], "other_endings": ["with SiO₂ ending in O, Si at 0.4 Å, O at 0.9 Å, O at 1.7 Å, the search's own cells rank 0.28 J/m² behind in the same DFT, and that pair was taken no further"], "bonding": "shortest distance across 2.19 Å (Pt–O, the film's atom first); contacts within 1.17 times their covalent radii and 0.7 Å of both atoms' shortest: Pt–O 4.1 per nm² at 2.19–2.22 Å, S–Si 2.0 per nm² at 2.19 Å", "structure": {"cell_A": [[4.954, 4.954, 0.0], [-4.954, 4.954, 0.0], [0.0, 0.0, 56.0]], "symbols": "O Si O O Si O O Si O O Si O O Si O O Si O O Si O O Si O O Si O O Si O O Si O O Si O O Si O O Si O O Si O O Si O O Si O O Si O O Si O O Si O O Si O O Si O S Pt Pt S S Pt Pt S S Pt Pt S S Pt Pt S S Pt Pt S S Pt Pt S S Pt Pt S S Pt Pt S S Pt Pt S S Pt Pt S S Pt Pt S S Pt Pt S S Pt Pt S S Pt Pt S S Pt Pt S S Pt Pt S", "substrate_atoms": 66, "positions_from_the_learned_potential_A": [[-1.91, 6.25, 6.74], [-3.05, 5.9, 7.66], [1.26, 4.46, 7.96], [1.22, 1.94, 8.74], [1.5, 3.45, 9.21], [3.04, 3.63, 9.68], [0.56, 3.79, 10.47], [3.99, 3.99, 10.94], [-1.18, 5.52, 11.38], [-1.3, 8.0, 12.2], [-1.51, 6.47, 12.65], [-3.05, 6.26, 13.1], [-0.57, 6.13, 13.92], [0.96, 0.96, 14.37], [1.17, 4.38, 14.82], [1.3, 1.91, 15.63], [1.51, 3.44, 16.08], [3.05, 3.65, 16.53], [0.57, 3.78, 17.34], [3.99, 3.99, 17.79], [-1.17, 5.52, 18.24], [-1.3, 8.0, 19.06], [-1.51, 6.47, 19.51], [-3.05, 6.17, 19.9], [-0.6, 6.23, 20.8], [-3.95, 5.89, 21.2], [0.97, 4.39, 21.63], [1.47, 1.94, 22.38], [1.44, 3.47, 22.86], [2.88, 3.98, 23.32], [0.44, 3.56, 24.13], [3.89, 4.61, 24.39], [3.36, 4.47, 25.9], [3.04, 6.25, 6.74], [1.91, 5.9, 7.66], [-3.69, 4.46, 7.96], [1.22, 6.89, 8.74], [-3.45, 3.45, 9.21], [-1.91, 3.63, 9.68], [0.56, 8.74, 10.47], [-0.97, 3.99, 10.94], [3.77, 5.52, 11.38], [-1.3, 3.05, 12.2], [-1.51, 1.51, 12.65], [1.91, 6.26, 13.1], [-0.57, 1.17, 13.92], [0.96, 5.92, 14.37], [-3.78, 4.38, 14.82], [1.3, 6.86, 15.63], [-3.44, 3.44, 16.08], [-1.91, 3.65, 16.53], [0.57, 8.73, 17.34], [-0.96, 3.99, 17.79], [3.78, 5.52, 18.24], [-1.3, 3.05, 19.06], [-1.51, 1.51, 19.51], [1.92, 6.26, 20.01], [-0.54, 1.16, 20.77], [0.92, 5.95, 21.24], [-3.7, 4.39, 21.77], [1.27, 6.84, 22.54], [1.39, 8.37, 23.05], [-2.13, 3.56, 23.8], [0.3, 8.73, 24.17], [-0.91, 2.77, 24.49], [-0.86, 1.23, 24.03], [-0.09, 8.6, 49.26], [0.23, 6.44, 48.47], [-3.55, 5.13, 48.45], [-1.97, 6.72, 47.8], [-3.86, 4.82, 46.25], [1.4, 7.6, 45.53], [-2.32, 6.37, 45.53], [-0.77, 7.91, 44.76], [-2.66, 6.02, 43.27], [-2.35, 3.85, 42.5], [-1.11, 7.57, 42.5], [0.43, 9.11, 41.74], [-1.45, 7.23, 40.24], [-1.14, 5.06, 39.48], [0.09, 8.78, 39.48], [-3.31, 5.37, 38.72], [-0.24, 8.44, 37.21], [0.07, 6.27, 36.45], [-3.65, 5.03, 36.45], [-2.1, 6.58, 35.69], [-3.99, 4.69, 34.18], [1.28, 7.48, 33.42], [-2.44, 6.24, 33.42], [-0.9, 7.78, 32.66], [-2.8, 5.9, 31.16], [-2.46, 3.75, 30.37], [-1.24, 7.44, 30.41], [0.34, 8.95, 29.64], [-1.65, 7.12, 28.17], [-1.34, 4.94, 27.48], [-0.24, 8.86, 27.48], [-3.5, 5.26, 26.69], [2.39, 6.12, 49.26], [2.71, 3.97, 48.47], [-1.08, 2.65, 48.45], [0.51, 4.24, 47.8], [-1.38, 2.35, 46.25], [3.87, 5.12, 45.53], [0.16, 3.89, 45.53], [1.7, 5.43, 44.76], [-0.18, 3.54, 43.27], [0.13, 1.37, 42.5], [1.36, 5.09, 42.5], [2.91, 6.64, 41.74], [1.03, 4.75, 40.24], [1.34, 2.58, 39.48], [2.57, 6.3, 39.48], [-0.83, 2.89, 38.72], [2.24, 5.96, 37.21], [2.54, 3.79, 36.45], [-1.18, 2.56, 36.45], [0.37, 4.1, 35.69], [-1.51, 2.21, 34.18], [3.75, 5.0, 33.42], [0.03, 3.76, 33.42], [1.58, 5.31, 32.66], [-0.29, 3.42, 31.15], [-0.01, 1.24, 30.37], [1.23, 4.99, 30.41], [2.74, 6.55, 29.61], [0.89, 4.61, 28.16], [1.14, 2.42, 27.51], [2.62, 5.95, 27.42], [-1.02, 2.76, 26.67]], "relaxed_positions_A": [[-1.91, 6.25, 6.74], [-3.05, 5.9, 7.66], [1.26, 4.46, 7.96], [1.22, 1.94, 8.74], [1.5, 3.45, 9.21], [3.04, 3.63, 9.68], [0.56, 3.79, 10.47], [3.99, 3.99, 10.94], [-1.18, 5.52, 11.38], [-1.3, 8.0, 12.2], [-1.51, 6.47, 12.65], [-3.05, 6.26, 13.1], [-0.57, 6.13, 13.92], [0.96, 0.96, 14.37], [1.17, 4.38, 14.82], [1.3, 1.91, 15.63], [1.51, 3.44, 16.08], [3.05, 3.65, 16.53], [0.57, 3.78, 17.34], [3.99, 3.99, 17.79], [-1.17, 5.52, 18.24], [-1.3, 8.0, 19.06], [-1.51, 6.47, 19.51], [-3.05, 6.17, 19.89], [-0.6, 6.23, 20.8], [-3.94, 5.89, 21.2], [0.96, 4.38, 21.61], [1.48, 1.94, 22.37], [1.44, 3.47, 22.85], [2.87, 4.01, 23.29], [0.43, 3.57, 24.12], [3.88, 4.62, 24.38], [3.34, 4.47, 25.88], [3.04, 6.25, 6.74], [1.91, 5.9, 7.66], [-3.69, 4.46, 7.96], [1.22, 6.89, 8.74], [-3.45, 3.45, 9.21], [-1.91, 3.63, 9.68], [0.56, 8.74, 10.47], [-0.97, 3.99, 10.94], [3.77, 5.52, 11.38], [-1.3, 3.05, 12.2], [-1.51, 1.51, 12.65], [1.91, 6.26, 13.1], [-0.57, 1.17, 13.92], [0.96, 5.92, 14.37], [-3.78, 4.38, 14.82], [1.3, 6.86, 15.63], [-3.44, 3.44, 16.08], [-1.91, 3.65, 16.53], [0.57, 8.73, 17.34], [-0.96, 3.99, 17.79], [3.78, 5.52, 18.24], [-1.3, 3.05, 19.06], [-1.51, 1.51, 19.51], [1.92, 6.26, 20.0], [-0.54, 1.16, 20.77], [0.92, 5.94, 21.24], [-3.69, 4.39, 21.77], [1.27, 6.84, 22.53], [1.39, 8.37, 23.05], [-2.13, 3.54, 23.81], [0.29, 8.72, 24.15], [-0.91, 2.77, 24.49], [-0.84, 1.24, 24.02], [-0.09, 8.58, 49.27], [0.23, 6.43, 48.47], [-3.55, 5.12, 48.46], [-1.97, 6.7, 47.81], [-3.86, 4.81, 46.26], [1.39, 7.59, 45.54], [-2.32, 6.36, 45.53], [-0.78, 7.9, 44.77], [-2.66, 6.01, 43.27], [-2.35, 3.84, 42.51], [-1.12, 7.56, 42.51], [0.43, 9.1, 41.75], [-1.45, 7.21, 40.25], [-1.14, 5.04, 39.48], [0.09, 8.76, 39.48], [-3.31, 5.35, 38.72], [-0.24, 8.42, 37.22], [0.07, 6.25, 36.46], [-3.65, 5.02, 36.46], [-2.11, 6.56, 35.7], [-3.99, 4.68, 34.19], [1.27, 7.46, 33.43], [-2.45, 6.23, 33.43], [-0.9, 7.77, 32.67], [-2.8, 5.9, 31.16], [-2.46, 3.74, 30.36], [-1.23, 7.43, 30.41], [0.34, 8.95, 29.63], [-1.64, 7.13, 28.16], [-1.33, 4.95, 27.48], [-0.22, 8.87, 27.48], [-3.49, 5.26, 26.66], [2.39, 6.11, 49.27], [2.71, 3.95, 48.47], [-1.08, 2.64, 48.46], [0.51, 4.23, 47.81], [-1.38, 2.33, 46.26], [3.87, 5.11, 45.54], [0.16, 3.88, 45.53], [1.7, 5.42, 44.77], [-0.18, 3.53, 43.27], [0.13, 1.36, 42.51], [1.36, 5.08, 42.51], [2.91, 6.62, 41.75], [1.03, 4.74, 40.25], [1.33, 2.57, 39.48], [2.57, 6.29, 39.48], [-0.84, 2.88, 38.72], [2.23, 5.95, 37.22], [2.54, 3.78, 36.46], [-1.18, 2.54, 36.46], [0.37, 4.08, 35.7], [-1.51, 2.2, 34.19], [3.75, 4.98, 33.43], [0.03, 3.75, 33.43], [1.58, 5.29, 32.67], [-0.29, 3.41, 31.15], [-0.0, 1.24, 30.35], [1.24, 4.98, 30.4], [2.75, 6.54, 29.59], [0.91, 4.61, 28.15], [1.15, 2.43, 27.5], [2.65, 5.93, 27.41], [-1.01, 2.76, 26.68]], "largest_force_eV_per_A": 0.059}, "notes_on_the_results": {"warnings": ["The joined cell has rearranged, moving an atom of O in SiO₂ by 2.7 Å, and another search could end elsewhere.", "Alone, the slab of SiO₂ has rearranged, moving an atom of O by 2.6 Å. Its bare levels are that slab's, and the work is measured against it.", "The method joins the film to the table's slab again only where under 0.5 J/m² of work is left, so this joined cell is the search's own, and may not be the lowest. A lower one would have a higher work, and could have another line-up and dipole.", "The comparison with measurements had each search's own bare slabs and joined cell, so it doesn't test a work that is found this way."]}, "run_times": ["structure search with the learned potential PET-MAD and D3 (130 atoms): 364 s on 16 vCPUs (AMD EPYC).", "r²SCAN+rVV10 potentials and edges of a bulk crystal in our DFT code, 2 runs (4 to 12 atoms): 4 to 8 s each on 16 vCPUs (AMD EPYC, Intel Xeon).", "HSE06 band edges of a bulk crystal in our DFT code, 2 runs (4 to 12 atoms): 8 s each on 16 vCPUs (AMD EPYC, Intel Xeon).", "r²SCAN+rVV10 relaxation of a slab in our DFT code, 5 runs (64 to 130 atoms): 57 to 347 s each on 16 vCPUs (Intel Xeon).", "r²SCAN+rVV10 single point of a slab in our DFT code, 5 runs (64 to 130 atoms): 40 to 393 s each on 16 vCPUs (Intel Xeon).", "r²SCAN+rVV10 single point of the table's slab in our DFT code (66 atoms): 57 s on 16 vCPUs (Intel Xeon).", "HSE06 band edges of SiO₂, at listed points and over the zone, in our DFT code (12 atoms): 13 s on 16 vCPUs (AMD EPYC).", "HSE06 band edges of PtS, at listed points and over the zone, in our DFT code (4 atoms): 7 s on 16 vCPUs (AMD EPYC)."]}